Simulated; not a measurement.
{"material": "Fd-3m YPt₂(111) on Pmn2₁ Te₂SO₇(110)", "family": "metals on semiconductors and insulators", "design": {"substrate": "Te2SO7", "film": "YPt2", "fit": 1}, "method": "One abrupt interface between two stoichiometric slabs in vacuum, at 0 K, with the film strained to the substrate. Each crystal was relaxed beforehand in r²SCAN+rVV10 in VASP. The learned potential PET-MAD ranked its faces and endings, and with D3 chose the arrangement, and but for a ferromagnet set the film's thinning and inner displacements and each slab's far face, which DFT holds as they are. r²SCAN+rVV10 in our DFT code (PAW, 480 eV, dipole correction) relaxed up to 6 Å on each side of the interface, and the same atoms of each slab alone, for up to three pairs of endings. The values are those of the pair with the highest work of separation less what its two cuts cost in the potential. Band edges are those of the unstrained bulk crystals in HSE06, plus any spin–orbit shift from r²SCAN in VASP, lined up by the atoms' potentials in each slab's middle, and followed to the interface along any field there.", "check_against_measurements": {"summary": "The barriers were compared with published measurements on 249 pairs, whatever face was measured and with a pair's two barriers related by its measured gap, and were 0.45 eV off for electrons and 0.53 for holes (root mean square), with the largest misses on wide gaps. Their differences between two substrates under one metal beat predicting none, though for electrons only narrowly without the gaps of over 5 eV, but those between two metals on one substrate didn't: they were 0.44 eV off against 0.38, though 70% of those measured at 0.2 eV or more had the right sign. The works were compared with those of 62 pairs, mostly from liquid drops on ceramics or glass and then raised by 28% (the median by which the solid metals' calculated surface energies exceed their liquids' measured surface tensions), and were 0.76 J/m² too high on average, most of all on nitrides, SiC and diamond, and their differences were worse than predicting none (1.04 against 0.54 J/m²). The dipole is unchecked. Where two metals' barriers were calculated to differ by 0.65 eV or more, the measured difference was typically a third of that, so a ranking of metals is the calculation's, and may not hold in real contacts. The 25 electron barriers that were calculated at 0.6 eV or less, with 1.5 eV or more for holes, were 0.5 eV too low on average. About a fifth of the library was added after this comparison: most of its magnets, ordered alloys and semimetals, every crystal of over 24 atoms, and those with Pr, Nd or a noble gas. Eleven electron barriers with those metals, seven of them Cr's, were then 0.77 eV off, or 0.43 without Cr on BN, which was 2.2 eV too low. Three more were stopped unfinished.", "properties": {"electron barrier": {"bar": "missed, with an error in a change of substrate of 0.63 eV, against a bar of 0.40 and 1.31 for predicting no change", "least_change_taken_as_resolved": "0.65 eV"}, "hole barrier": {"bar": "missed, with an error in a change of substrate of 0.80 eV, against a bar of 0.40 and 1.71 for predicting no change", "least_change_taken_as_resolved": "0.8 eV"}}, "failed": {"a barrier's change between two metals on one substrate": "an error of 0.44 eV, against a bar of 0.40 and 0.38 for predicting no change", "work of separation": "an error in a change of 1.04 J/m², against a bar of 0.45 and 0.54 for predicting no change"}}, "warnings": ["Nothing tests whether the two crystals would react, or whether this interface could be grown. Other faces, endings or oxygen contents can give very different values."], "caution": "Some of these results are doubtful; see the notes after them.", "substrate": {"formula": "Te2SO7", "space_group": "Pmn2_1", "lattice_lengths_A": [8.824, 6.931, 4.598], "face": "(110)", "cells_in_the_ending": 1, "outer_planes_before_relaxing": "O₂, O at 0.5 Å, TeS at 1.0 Å, TeO₂ at 1.6 Å", "hse06_gap_eV": 4.83, "spin_orbit_coupling_included": true, "bare_ionisation_energy_eV": 8.29, "bare_electron_affinity_eV": 3.47}, "film": {"formula": "YPt2", "space_group": "Fd-3m", "lattice_lengths_A": [7.633, 7.633, 7.633], "face": "(111)", "cells_in_the_ending": 1, "outer_planes_before_relaxing": "Y, Pt at 0.6 Å, Y at 1.1 Å, Pt₃ at 2.8 Å", "bare_work_function_eV": 3.66}, "fit": "4 cells of YPt₂(111) on 2 of Te₂SO₇(110), with [1-21] along [001], in 103.2 Å² and 232 atoms; the film is strained by +4.0% and −1.6% in the plane and −0.5% along its normal", "values": {"electron_barrier_eV": 1.25, "hole_barrier_eV": 3.58, "work_of_separation_J_per_m2": 3.16, "shortest_distance_across_A": 2.1, "interface_dipole_eV": -1.05}, "standard_errors": {}, "definitions": {"electron_barrier_eV": "The substrate's conduction edge less the Fermi level.", "hole_barrier_eV": "The Fermi level less the substrate's valence edge.", "work_of_separation_J_per_m2": "The energy to part the interface into two relaxed slabs, with the film still strained.", "shortest_distance_across_A": "The shortest distance between an atom of the substrate and one of the film.", "interface_dipole_eV": "How far joining raises the film's levels against the substrate's, from where a common vacuum level puts them."}, "search": ["the learned potential PET-MAD, with D3's dispersion, relaxed 48 placings of 3 pairs of endings, and has a work of separation of 3.31 J/m² for this one", "Te₂SO₇ ends, before relaxing and in one cell of its face, in O₂, O at 0.5 Å, TeS at 1.0 Å, TeO₂ at 1.6 Å", "YPt₂ ends, before relaxing and in one cell of its face, in Y, Pt at 0.6 Å, Y at 1.1 Å, Pt₃ at 2.8 Å"], "other_endings": ["in the same DFT with YPt₂ ending in Y, Pt₃ at 1.7 Å, which ranks 0.82 J/m² behind: electron barrier 1.12 eV, hole barrier 3.70 eV, dipole −1.92 eV and work of separation 2.40 J/m²"], "bonding": "shortest distance across 2.10 Å (Y–O, the film's atom first); contacts within 1.17 times their covalent radii and 0.7 Å of both atoms' shortest: Y–O 14.5 per nm² at 2.10–2.68 Å, Pt–O 1.0 per nm² at 2.28 Å, Pt–Te 1.9 per nm² at 2.55–2.64 Å, Y–S 1.0 per nm² at 2.94 Å, Y–Te 1.0 per nm² at 3.06 Å", "structure": {"cell_A": [[9.196, 0.0, 0.0], [0.0, 11.221, 0.0], [0.0, 0.0, 48.0]], "symbols": "O O O Te S O Te O O O O O O Te O S Te O O O O O O Te S O Te O O O O O O Te O S Te O O O O O O Te S O Te O O O O O O Te O S Te O O O O O O Te S O Te O O O O O O Te O S Te O O O O O O Te S O Te O O O O O O Te O S Te O O O O O O Te S O Te O O O O O O Te O S Te O O O O O O Te S O Te O O O O O O Te O S Te O O O O O O Te S O Te O O O O O O Te O S Te O O O Pt Pt Pt Y Pt Y Pt Pt Pt Y Pt Y Pt Pt Pt Y Pt Y Pt Pt Pt Y Pt Y Pt Pt Pt Y Pt Y Pt Pt Pt Y Pt Y Pt Pt Pt Y Pt Y Pt Pt Pt Y Pt Y Pt Pt Pt Y Pt Y Pt Pt Pt Y Pt Y Pt Pt Pt Y Pt Y Pt Pt Pt Y Pt Y", "substrate_atoms": 160, "positions_from_the_learned_potential_A": [[0.28, 1.24, 7.12], [1.91, 3.86, 6.75], [3.41, 10.55, 7.39], [4.96, 3.75, 7.62], [4.25, 0.35, 8.07], [0.48, 5.65, 8.26], [2.21, 8.93, 8.49], [3.87, 8.0, 8.46], [0.66, 10.86, 8.91], [3.39, 1.17, 8.99], [1.04, 3.09, 9.51], [3.0, 4.51, 9.63], [1.58, 7.55, 9.79], [4.5, 6.62, 9.79], [2.77, 9.85, 10.08], [1.92, 3.96, 10.43], [2.27, 0.39, 10.77], [1.07, 5.04, 11.01], [4.0, 0.44, 11.59], [2.37, 3.08, 11.51], [0.14, 8.0, 12.39], [1.7, 10.61, 12.45], [3.4, 6.07, 12.87], [4.58, 10.69, 13.25], [4.24, 7.16, 13.46], [0.42, 1.23, 13.86], [2.28, 4.47, 14.02], [4.0, 3.67, 14.14], [0.72, 6.54, 14.25], [3.4, 7.99, 14.38], [1.1, 9.95, 15.08], [3.02, 0.17, 15.21], [1.7, 3.04, 15.32], [4.58, 2.25, 15.43], [2.72, 5.48, 15.6], [1.94, 10.78, 16.0], [2.28, 7.25, 16.21], [1.1, 0.64, 16.59], [4.0, 7.32, 17.01], [2.43, 9.93, 17.07], [0.14, 3.72, 17.84], [1.7, 6.33, 17.9], [3.4, 1.79, 18.32], [4.58, 6.4, 18.7], [4.24, 2.88, 18.91], [0.42, 8.17, 19.31], [2.28, 0.19, 19.47], [4.0, 10.61, 19.59], [0.72, 2.26, 19.7], [3.4, 3.71, 19.83], [1.1, 5.66, 20.53], [3.02, 7.11, 20.66], [1.7, 9.98, 20.77], [4.58, 9.19, 20.88], [2.72, 1.2, 21.05], [1.94, 6.5, 21.45], [2.28, 2.97, 21.66], [1.1, 7.58, 22.04], [4.0, 3.04, 22.46], [2.43, 5.65, 22.52], [0.2, 10.71, 23.27], [1.75, 2.03, 23.41], [3.31, 8.88, 23.96], [4.54, 2.16, 24.18], [4.23, 10.04, 24.57], [0.54, 3.75, 24.95], [2.2, 7.54, 24.94], [3.92, 6.43, 24.98], [0.81, 9.3, 25.18], [3.46, 10.73, 25.57], [0.5, 3.0, 27.92], [2.74, 2.83, 26.88], [1.34, 5.65, 26.57], [4.43, 5.16, 26.3], [2.49, 7.98, 26.74], [1.97, 2.99, 28.08], [4.47, 9.24, 28.15], [2.34, 4.25, 28.86], [6.38, 9.54, 28.86], [2.26, 1.91, 29.11], [4.88, 1.24, 7.12], [6.51, 3.86, 6.75], [8.01, 10.55, 7.39], [0.36, 3.75, 7.62], [8.85, 0.35, 8.07], [5.08, 5.65, 8.26], [6.81, 8.93, 8.49], [8.47, 8.0, 8.46], [5.26, 10.86, 8.91], [7.98, 1.17, 8.99], [5.64, 3.09, 9.51], [7.6, 4.51, 9.63], [6.18, 7.55, 9.79], [9.1, 6.62, 9.79], [7.36, 9.85, 10.08], [6.52, 3.96, 10.43], [6.87, 0.39, 10.77], [5.67, 5.04, 11.01], [8.59, 0.44, 11.59], [6.97, 3.08, 11.51], [4.73, 8.0, 12.39], [6.3, 10.61, 12.45], [8.0, 6.07, 12.87], [9.18, 10.69, 13.25], [8.83, 7.16, 13.46], [5.02, 1.23, 13.86], [6.88, 4.47, 14.02], [8.6, 3.67, 14.14], [5.32, 6.54, 14.25], [8.0, 7.99, 14.38], [5.7, 9.95, 15.08], [7.62, 0.17, 15.21], [6.3, 3.04, 15.32], [9.18, 2.25, 15.43], [7.31, 5.48, 15.6], [6.54, 10.78, 16.0], [6.88, 7.25, 16.21], [5.7, 0.64, 16.59], [8.6, 7.32, 17.01], [7.03, 9.93, 17.07], [4.73, 3.72, 17.84], [6.3, 6.33, 17.9], [8.0, 1.79, 18.32], [9.18, 6.4, 18.7], [8.83, 2.88, 18.91], [5.02, 8.17, 19.31], [6.88, 0.19, 19.47], [8.6, 10.61, 19.59], [5.32, 2.26, 19.7], [8.0, 3.71, 19.83], [5.7, 5.66, 20.53], [7.62, 7.11, 20.66], [6.3, 9.98, 20.77], [9.18, 9.19, 20.88], [7.31, 1.2, 21.05], [6.54, 6.5, 21.45], [6.88, 2.97, 21.66], [5.7, 7.58, 22.04], [8.6, 3.04, 22.46], [7.03, 5.65, 22.52], [4.53, 10.89, 23.4], [6.28, 2.07, 23.45], [8.06, 8.8, 23.78], [9.18, 2.1, 24.1], [8.91, 9.96, 24.44], [5.02, 3.98, 24.92], [6.97, 7.44, 24.79], [8.46, 6.13, 24.8], [5.42, 9.36, 25.08], [8.1, 10.76, 25.33], [5.46, 1.48, 26.25], [7.48, 2.76, 25.89], [6.06, 6.01, 26.65], [8.84, 4.89, 26.25], [7.62, 8.11, 26.4], [6.59, 2.15, 26.9], [0.09, 10.08, 28.35], [6.14, 3.25, 27.83], [1.66, 8.85, 29.35], [7.34, 1.21, 27.76], [0.45, 4.14, 41.25], [0.44, 6.86, 41.25], [7.37, 5.5, 41.23], [7.36, 2.69, 40.17], [1.16, 2.69, 39.14], [8.83, 5.5, 38.7], [1.89, 1.29, 37.01], [1.9, 4.09, 37.01], [8.79, 2.69, 37.01], [8.82, 5.5, 35.35], [7.31, 2.82, 34.81], [1.05, 2.68, 34.2], [7.77, 6.64, 32.77], [8.07, 3.94, 32.31], [1.02, 5.56, 32.66], [1.47, 3.35, 30.87], [8.56, 5.83, 30.2], [7.34, 2.39, 29.75], [0.45, 9.75, 41.25], [0.44, 1.25, 41.25], [7.37, 11.11, 41.23], [7.36, 8.3, 40.17], [1.16, 8.3, 39.14], [8.83, 11.11, 38.7], [1.89, 6.9, 37.01], [1.9, 9.7, 37.01], [8.79, 8.3, 37.01], [8.82, 11.11, 35.35], [7.22, 8.25, 34.86], [1.12, 8.33, 34.36], [7.94, 1.23, 32.74], [7.93, 9.7, 32.8], [1.06, 11.02, 32.77], [0.53, 8.25, 31.1], [8.79, 0.0, 30.57], [6.95, 7.49, 28.31], [5.04, 6.95, 41.25], [5.04, 9.67, 41.25], [2.77, 8.3, 41.23], [2.76, 5.5, 40.17], [5.76, 5.49, 39.14], [4.23, 8.3, 38.7], [6.49, 4.09, 37.01], [6.49, 6.9, 37.01], [4.19, 5.5, 37.01], [4.22, 8.3, 35.35], [2.6, 5.51, 34.85], [5.67, 5.46, 34.38], [3.41, 9.71, 32.52], [3.29, 6.95, 32.71], [5.62, 8.23, 32.7], [5.56, 5.49, 31.06], [4.1, 7.77, 30.28], [1.89, 6.7, 28.47], [5.04, 1.34, 41.25], [5.04, 4.06, 41.25], [2.77, 2.69, 41.23], [2.76, 11.11, 40.17], [5.76, 11.1, 39.14], [4.23, 2.69, 38.7], [6.49, 9.7, 37.01], [6.49, 1.29, 37.01], [4.19, 11.11, 37.01], [4.22, 2.69, 35.35], [2.7, 11.05, 34.83], [5.64, 11.13, 34.16], [3.42, 4.16, 32.68], [3.26, 1.4, 32.68], [5.66, 2.73, 32.75], [5.95, 10.44, 30.73], [4.76, 1.8, 30.45], [2.51, 10.97, 29.97]], "relaxed_positions_A": [[0.28, 1.24, 7.12], [1.91, 3.86, 6.75], [3.41, 10.55, 7.39], [4.96, 3.75, 7.62], [4.25, 0.35, 8.07], [0.48, 5.65, 8.26], [2.21, 8.93, 8.49], [3.87, 8.0, 8.46], [0.66, 10.86, 8.91], [3.39, 1.17, 8.99], [1.04, 3.09, 9.51], [3.0, 4.51, 9.63], [1.58, 7.55, 9.79], [4.5, 6.62, 9.79], [2.77, 9.85, 10.08], [1.92, 3.96, 10.43], [2.27, 0.39, 10.77], [1.07, 5.04, 11.01], [4.0, 0.44, 11.59], [2.37, 3.08, 11.51], [0.14, 8.0, 12.39], [1.7, 10.61, 12.45], [3.4, 6.07, 12.87], [4.58, 10.69, 13.25], [4.24, 7.16, 13.46], [0.42, 1.23, 13.86], [2.28, 4.47, 14.02], [4.0, 3.67, 14.14], [0.72, 6.54, 14.25], [3.4, 7.99, 14.38], [1.1, 9.95, 15.08], [3.02, 0.17, 15.21], [1.7, 3.04, 15.32], [4.58, 2.25, 15.43], [2.72, 5.48, 15.6], [1.94, 10.78, 16.0], [2.28, 7.25, 16.21], [1.1, 0.64, 16.59], [4.0, 7.32, 17.01], [2.43, 9.93, 17.07], [0.14, 3.72, 17.84], [1.7, 6.33, 17.9], [3.4, 1.79, 18.32], [4.58, 6.4, 18.7], [4.24, 2.88, 18.91], [0.42, 8.17, 19.31], [2.28, 0.19, 19.47], [4.0, 10.61, 19.59], [0.72, 2.26, 19.7], [3.4, 3.71, 19.83], [1.1, 5.66, 20.53], [3.02, 7.11, 20.66], [1.7, 9.98, 20.77], [4.58, 9.19, 20.88], [2.72, 1.2, 21.05], [1.94, 6.5, 21.45], [2.28, 2.97, 21.66], [1.1, 7.58, 22.04], [4.0, 3.04, 22.46], [2.43, 5.65, 22.52], [0.12, 10.66, 23.07], [1.71, 1.97, 23.33], [3.31, 8.76, 23.98], [4.56, 2.21, 24.21], [4.31, 9.91, 24.42], [0.6, 3.64, 24.97], [2.17, 7.51, 25.06], [3.86, 6.44, 25.14], [0.87, 9.43, 25.03], [3.62, 10.76, 25.36], [0.63, 3.01, 27.81], [2.93, 2.9, 26.99], [1.4, 5.61, 26.57], [4.49, 5.16, 26.4], [2.36, 8.02, 26.83], [2.06, 3.01, 28.14], [4.49, 9.11, 27.93], [2.33, 4.29, 28.95], [6.41, 9.58, 28.37], [2.29, 1.94, 29.17], [4.88, 1.24, 7.12], [6.51, 3.86, 6.75], [8.01, 10.55, 7.39], [0.36, 3.75, 7.62], [8.85, 0.35, 8.07], [5.08, 5.65, 8.26], [6.81, 8.93, 8.49], [8.47, 8.0, 8.46], [5.26, 10.86, 8.91], [7.98, 1.17, 8.99], [5.64, 3.09, 9.51], [7.6, 4.51, 9.63], [6.18, 7.55, 9.79], [9.1, 6.62, 9.79], [7.36, 9.85, 10.08], [6.52, 3.96, 10.43], [6.87, 0.39, 10.77], [5.67, 5.04, 11.01], [8.59, 0.44, 11.59], [6.97, 3.08, 11.51], [4.73, 8.0, 12.39], [6.3, 10.61, 12.45], [8.0, 6.07, 12.87], [9.18, 10.69, 13.25], [8.83, 7.16, 13.46], [5.02, 1.23, 13.86], [6.88, 4.47, 14.02], [8.6, 3.67, 14.14], [5.32, 6.54, 14.25], [8.0, 7.99, 14.38], [5.7, 9.95, 15.08], [7.62, 0.17, 15.21], [6.3, 3.04, 15.32], [9.18, 2.25, 15.43], [7.31, 5.48, 15.6], [6.54, 10.78, 16.0], [6.88, 7.25, 16.21], [5.7, 0.64, 16.59], [8.6, 7.32, 17.01], [7.03, 9.93, 17.07], [4.73, 3.72, 17.84], [6.3, 6.33, 17.9], [8.0, 1.79, 18.32], [9.18, 6.4, 18.7], [8.83, 2.88, 18.91], [5.02, 8.17, 19.31], [6.88, 0.19, 19.47], [8.6, 10.61, 19.59], [5.32, 2.26, 19.7], [8.0, 3.71, 19.83], [5.7, 5.66, 20.53], [7.62, 7.11, 20.66], [6.3, 9.98, 20.77], [9.18, 9.19, 20.88], [7.31, 1.2, 21.05], [6.54, 6.5, 21.45], [6.88, 2.97, 21.66], [5.7, 7.58, 22.04], [8.6, 3.04, 22.46], [7.03, 5.65, 22.52], [4.6, 10.62, 23.16], [6.29, 2.12, 23.43], [8.18, 8.65, 23.67], [9.18, 2.07, 24.09], [8.89, 9.91, 24.28], [4.9, 4.0, 24.88], [7.1, 7.27, 24.75], [8.49, 5.89, 24.74], [5.49, 9.25, 24.96], [8.01, 10.69, 25.1], [5.42, 1.54, 26.17], [7.48, 2.75, 25.98], [6.17, 6.0, 26.51], [8.93, 4.81, 26.31], [7.91, 7.94, 26.27], [6.47, 2.26, 26.93], [0.01, 10.35, 28.3], [5.91, 3.43, 27.7], [2.06, 8.53, 29.69], [7.04, 1.39, 27.96], [0.41, 4.55, 41.23], [0.4, 7.27, 41.23], [7.33, 5.9, 41.21], [7.32, 3.1, 40.15], [1.12, 3.09, 39.12], [8.79, 5.9, 38.68], [1.85, 1.69, 36.99], [1.86, 4.5, 36.99], [8.75, 3.1, 36.99], [8.78, 5.9, 35.33], [7.23, 3.17, 34.8], [0.98, 3.16, 34.3], [7.84, 7.05, 32.79], [8.02, 4.34, 32.37], [1.05, 5.87, 32.58], [1.33, 3.39, 30.96], [8.55, 5.96, 30.2], [7.0, 2.54, 29.98], [0.41, 10.16, 41.23], [0.4, 1.66, 41.23], [7.33, 11.51, 41.21], [7.32, 8.71, 40.15], [1.12, 8.7, 39.12], [8.79, 11.51, 38.68], [1.85, 7.3, 36.99], [1.86, 10.11, 36.99], [8.75, 8.71, 36.99], [8.78, 11.51, 35.33], [7.2, 8.66, 34.86], [1.11, 8.75, 34.26], [8.03, 1.66, 32.7], [8.01, 10.09, 32.81], [1.1, 11.47, 32.7], [0.4, 8.47, 30.98], [8.83, 0.33, 30.52], [7.09, 7.53, 28.17], [5.0, 7.35, 41.23], [5.0, 10.07, 41.23], [2.73, 8.71, 41.21], [2.72, 5.91, 40.15], [5.72, 5.9, 39.12], [4.19, 8.71, 38.68], [6.45, 4.5, 36.99], [6.45, 7.3, 36.99], [4.15, 5.9, 36.99], [4.18, 8.71, 35.33], [2.52, 5.91, 34.83], [5.66, 5.87, 34.39], [3.41, 10.06, 32.56], [3.3, 7.36, 32.76], [5.65, 8.56, 32.71], [5.66, 5.92, 31.13], [4.2, 8.15, 30.37], [1.84, 6.65, 28.57], [5.0, 1.74, 41.23], [5.0, 4.46, 41.23], [2.73, 3.1, 41.21], [2.72, 11.52, 40.15], [5.72, 11.51, 39.12], [4.19, 3.1, 38.68], [6.45, 10.11, 36.99], [6.45, 1.69, 36.99], [4.15, 11.51, 36.99], [4.18, 3.1, 35.33], [2.65, 11.42, 34.82], [5.62, 11.53, 33.79], [3.45, 4.65, 32.64], [3.12, 2.0, 32.87], [5.61, 3.19, 32.64], [6.29, 10.23, 30.41], [4.81, 1.13, 31.03], [2.61, 10.85, 29.84]], "largest_force_eV_per_A": 0.241}, "notes_on_the_results": {"known_limit": "The crystals have begun to react or mix, which the values include, where atoms have lost at least half of their shortest bonds to their own crystal and are bonded to the other: 4 O of Te₂SO₇ (from Te to Y), 2 Te of Te₂SO₇ (from O to Pt) and 1 Y of YPt₂ (from Pt to O). Against measurements of liquid metals on crystals with a gap, this method's works of separation did worse than predicting no change. They are those of ideal, clean faces, and can be many times the measured ones, above all on diamond, SiC and nitrides. Where a line on other endings gives only their values, their warnings weren't printed. Such an ending may have a field, charge in its bands, next to no gap or rearranged atoms, as about half of those in a test of junctions did.", "warnings": ["The interface has rearranged, moving an atom of O in Te₂SO₇ by 3.5 Å and an atom of Pt in YPt₂ by 2.2 Å. The work includes that, and another search could end elsewhere."]}, "run_times": ["structure search with the learned potential PET-MAD and D3 (232 atoms): 987 s on 16 vCPUs (AMD EPYC).", "r²SCAN+rVV10 potentials and edges of a bulk crystal in our DFT code (20 atoms): 8 s on 16 vCPUs (AMD EPYC).", "HSE06 band edges of a bulk crystal in our DFT code (20 atoms): 12 s on 16 vCPUs (Intel Xeon).", "r²SCAN+rVV10 relaxation of a slab in our DFT code, 5 runs (72 to 232 atoms): 92 to 2,432 s each on 16 vCPUs (AMD EPYC).", "r²SCAN+rVV10 single point of a slab in our DFT code, 2 runs (232 atoms): 445 to 458 s each on 60 vCPUs (AMD EPYC).", "r²SCAN+rVV10 single point of a slab in our DFT code, 3 runs (72 to 160 atoms): 89 to 236 s each on 16 vCPUs (AMD EPYC)."]}